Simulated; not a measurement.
{"formula": "Y6CoCl10", "space_group": "P-1", "property": "Bader charges", "method": {"name": "r²SCAN+rVV10, with Bader's analysis of the density", "program": "our DFT code", "known_error": "In our tests on over 100 crystals, our DFT code's and VASP's mean charges of an element differed by 0.01 e in the median, and by about 0.3 e at most, in perchlorates, where our DFT code's match a calculation with all the electrons."}, "notes": ["Sites are numbered by element in the order of the structure's list, and are given only where an element's atoms differ by 0.05 e or more.", "A Bader charge is not an oxidation state: in a salt it's usually smaller, and in an alloy it also counts how the atoms share the space.", "Our own script averages the atoms' charges, and gives any maximum of the density on a bond between two like atoms of a non-metal or metalloid to those atoms.", "The remaining notes are on the crystal's structure and ground state.", "Without a U, the gap in r²SCAN+rVV10 of a compound with moments on an open d shell can be several times too narrow.", "r²SCAN+rVV10 can choose the wrong magnetic order, or give one to a crystal that really has none."], "structure": {"cell": {"a": 6.975, "b": 8.557, "c": 8.702, "alpha": 109.69, "beta": 97.19, "gamma": 106.88}, "sites": [["Y", "2i", 0.0251, 0.6991, 0.9034], ["Y", "2i", 0.1332, 0.0503, 0.7481], ["Y", "2i", 0.3766, 0.1495, 0.1934], ["Co", "1a", 0, 0, 0], ["Cl", "2i", 0.0912, 0.3735, 0.8285], ["Cl", "2i", 0.1986, 0.7336, 0.6417], ["Cl", "2i", 0.2575, 0.0854, 0.4615], ["Cl", "2i", 0.3663, 0.4727, 0.2814], ["Cl", "2i", 0.4463, 0.8212, 0.0809]], "relaxed_in": "r²SCAN+rVV10", "starting_structure": "a guess, made by putting other elements into another crystal's structure, and relaxing or resizing it with learned potentials"}, "values": {"mean_charges_e": {"Y": 1.79, "Co": -2.78, "Cl": -0.8}, "charges_of_unlike_sites_e": {"Y1": 1.75, "Y2": 1.81, "Y3": 1.82, "Cl1": -0.8, "Cl2": -0.79, "Cl3": -0.8, "Cl4": -0.76, "Cl5": -0.83}, "mean_basin_volumes_Å3": {"Y": 15.8, "Co": 29.9, "Cl": 32.4}}, "ground_state": {"method": "r²SCAN+rVV10", "program": "our DFT code", "energy_above_hull_meV_per_atom": 0, "magnetic_order": "antiferromagnetic"}, "run_times": {"this_property": ["Our DFT code, r²SCAN+rVV10 single point with Bader charges (34 atoms, 60 k-points, spin-polarised): 3.9 min on 16 vCPUs (Intel Xeon)."]}}